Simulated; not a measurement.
{"material": "P4₃2₁2 Y₂Ge₂O₇(100) on Pnma Ca₂GeO₄(101)", "family": "junctions of semiconductors and insulators", "design": {"substrate": "Ca2GeO4", "film": "Y2Ge2O7", "fit": 1}, "method": "One abrupt interface between two stoichiometric slabs in vacuum, at 0 K, with the film strained to the substrate. Indices are on the axes of each space group's standard setting. Each crystal was relaxed beforehand in r²SCAN+rVV10 in VASP. The learned potential PET-MAD ranked its faces and endings, and with D3 chose the arrangement, and but for magnetic metals and some other magnets set the film's thinning and inner displacements and each slab's far face, which DFT holds as they are. r²SCAN+rVV10 in our DFT code (PAW, 480 eV, dipole correction) relaxed up to 6 Å on each side of the interface, and the same atoms of each slab alone, for up to three pairs of endings. The values are those of the pair with the highest work of separation less the cost of its two cuts, which is the potential's less what the bare slabs gain in DFT. Band edges are those of the unstrained bulk crystals in HSE06, plus any spin–orbit shift from r²SCAN in VASP, lined up by the atoms' potentials in each slab's middle, and followed to the interface along any field there.", "check_against_measurements": {"summary": "The valence offsets were compared with published measurements on 103 pairs, whatever face was measured, and the conduction offsets on 40, many of them derived from measured gaps. They were 0.91 and 0.93 eV off (root mean square). Half of the valence offsets were within 0.38 eV, but 19 missed by over 1 eV, and the worst by 3.9 eV. Sorted afterwards, those with a face that is said to be made neutral by a partly filled plane, or with a warning of a field, did no better than predicting no change, and those with a gap of over 6 eV were about 1.2 eV off. The work and the dipole are unchecked. About a fifth of the library was added after this comparison: most of its magnets, ordered alloys and semimetals, every crystal of over 24 atoms, and those with Pr, Nd or a noble gas.", "properties": {"valence offset": {"bar": "missed, with a mean error in a change of 0.92 eV, against a bar of 0.35 and 1.76 for predicting no change", "least_change_taken_as_resolved": "0.95 eV"}, "conduction offset": {"bar": "missed, with a mean error in a change of 0.70 eV, against a bar of 0.35 and 1.42 for predicting no change", "least_change_taken_as_resolved": "0.95 eV"}}}, "warnings": ["Only those faces of Ca₂GeO₄ that have small cells were tried, so it may have one of lower energy.", "Only those faces of Y₂Ge₂O₇ that have small cells were tried, so it may have one of lower energy.", "Nothing tests how far the two crystals would react in time, or whether this interface could be grown. Other faces, endings or oxygen contents can give very different values."], "caution": "Some of these results are doubtful; see the notes after them.", "substrate": {"formula": "Ca2GeO4", "space_group": "Pnma", "lattice_lengths_A": [11.354, 6.769, 5.237], "face": "(101)", "cells_in_the_ending": 1, "outer_planes_before_relaxing": "Ca₂, O₃ at 0.6 Å, Ca₂O at 1.3 Å, GeO₂ at 1.6 Å (the cut goes through a plane of Ca₄, and leaves it partly filled, with Ca₂)", "on_the_relaxed_bare_face": "each element's outermost atom lies at a depth of 0.0 Å for Ca, 0.3 Å for O and 1.1 Å for Ge", "hse06_gap_eV": 5.45, "r2scan_rvv10_gap_without_spin_orbit_coupling_eV": 4.23, "spin_orbit_coupling_included": true, "bare_ionisation_energy_eV": 5.49, "bare_electron_affinity_eV": 0.03}, "film": {"formula": "Y2Ge2O7", "space_group": "P4_32_12", "lattice_lengths_A": [6.799, 6.799, 12.379], "face": "(100)", "cells_in_the_ending": 1, "outer_planes_before_relaxing": "O₂, O at 1.0 Å, Y₂GeO at 1.3 Å, GeO₂ at 1.8 Å (the cut goes through a plane of Y₂GeO₄, and leaves it partly filled, with O₂)", "on_the_relaxed_bare_face": "each element's outermost atom lies at a depth of 0.0 Å for O, 0.9 Å for Ge and 1.0 Å for Y", "note": "The lattice lengths are the unstrained crystal's, and the bare levels the strained film's.", "hse06_gap_eV": 5.83, "r2scan_rvv10_gap_without_spin_orbit_coupling_eV": 4.65, "spin_orbit_coupling_included": true, "bare_ionisation_energy_eV": 9.52, "bare_electron_affinity_eV": 3.69}, "fit": "1 cell of Y₂Ge₂O₇(100) on 1 of Ca₂GeO₄(101), with [010] along [010], in 84.6 Å² and 244 atoms; the film is strained by +1.0% and −0.4% in the plane and +0.0% along its normal", "values": {"valence_offset_eV": -0.95, "conduction_offset_eV": -0.57, "work_of_separation_J_per_m2": 1.58, "shortest_distance_across_A": 2.2, "interface_dipole_eV": 3.08, "alignment": "staggered (type II), with the lower conduction edge in Y₂Ge₂O₇ and the higher valence edge in Ca₂GeO₄"}, "standard_errors": {}, "definitions": {"valence_offset_eV": "The film's valence edge less the substrate's.", "conduction_offset_eV": "The film's conduction edge less the substrate's.", "work_of_separation_J_per_m2": "The energy to part the interface into two relaxed slabs, with the film still strained.", "shortest_distance_across_A": "The shortest distance between an atom of the substrate and one of the film.", "interface_dipole_eV": "How far joining raises the film's levels against the substrate's, from where a common vacuum level puts them."}, "search": ["the learned potential PET-MAD, with D3's dispersion, relaxed 32 placings, and has a work of separation of 1.62 J/m² for this one", "Ca₂GeO₄ ends, before relaxing and in one cell of its face, in Ca₂, O₃ at 0.6 Å, Ca₂O at 1.3 Å, GeO₂ at 1.6 Å (the cut goes through a plane of Ca₄, and leaves it partly filled, with Ca₂)", "Y₂Ge₂O₇ ends, before relaxing and in one cell of its face, in O₂, O at 1.0 Å, Y₂GeO at 1.3 Å, GeO₂ at 1.8 Å (the cut goes through a plane of Y₂GeO₄, and leaves it partly filled, with O₂)", "Y₂Ge₂O₇ is chiral, and the search may have laid it in either hand"], "other_endings": [], "bonding": "shortest distance across 2.20 Å (O–Ca, the film's atom first); contacts within 1.17 times their covalent radii and 0.7 Å of both atoms' shortest: O–Ca 8.3 per nm² at 2.20–2.76 Å, Y–O 4.7 per nm² at 2.21–2.63 Å", "structure": {"cell_A": [[6.769, 0.0, 0.0], [0.0, 12.504, 0.0], [0.0, 0.0, 53.76]], "symbols": "Ca Ca O O O O Ca Ca O O Ge O O Ge Ge O O Ge O O Ca Ca O O O O Ca Ca Ca Ca O O O O Ca Ca O O Ge O O Ge Ge O O Ge O O Ca Ca O O O O Ca Ca Ca Ca O O O O Ca Ca O O Ge O O Ge Ge O O Ge O O Ca Ca O O O O Ca Ca Ca Ca O O O O Ca Ca O O Ge O O Ge Ge O O Ge O O Ca Ca O O O O Ca Ca O O O Ge Y O Y Ge O O O O O O Ge Y O Y Ge O O O O O O Ge Y O Y Ge O O O O O O Ge Y O Y Ge O O O O O O Ge Y O Y Ge O O O O O O Ge Y O Y Ge O O O O O O Ge Y O Y Ge O O O O O O Ge Y O Y Ge O O O O O O Ge Y O Y Ge O O O O O O Ge Y O Y Ge O O O O O O Ge Y O Y Ge O O O O O O Ge Y O Y Ge O O O", "substrate_atoms": 112, "positions_from_the_learned_potential_A": [[0.32, 3.78, 6.94], [6.44, 10.45, 6.94], [3.22, 12.42, 7.25], [0.24, 0.03, 7.22], [1.69, 5.33, 7.3], [5.29, 4.87, 7.7], [5.0, 0.87, 8.15], [5.07, 7.02, 8.33], [5.12, 9.33, 8.28], [1.43, 10.27, 8.14], [1.76, 12.03, 8.08], [3.73, 2.65, 8.89], [6.49, 2.7, 8.76], [1.7, 5.99, 8.88], [5.06, 3.75, 9.06], [3.09, 7.0, 9.31], [0.32, 7.03, 9.29], [5.06, 10.13, 9.83], [5.1, 11.91, 9.8], [1.72, 0.13, 9.77], [1.73, 2.52, 10.04], [1.67, 8.89, 10.0], [1.68, 4.82, 10.24], [5.08, 4.58, 10.61], [3.64, 9.83, 10.83], [6.46, 9.8, 10.87], [0.02, 5.94, 11.41], [0.04, 12.14, 11.36], [3.38, 12.17, 11.37], [3.36, 5.93, 11.42], [3.1, 1.98, 11.97], [0.29, 1.98, 11.95], [1.69, 7.42, 12.06], [5.08, 7.03, 12.53], [5.08, 3.03, 12.67], [5.08, 9.31, 12.75], [5.08, 11.73, 12.94], [1.69, 12.33, 12.97], [1.69, 1.61, 12.97], [3.68, 4.85, 13.51], [6.48, 4.85, 13.51], [1.69, 8.16, 13.63], [5.08, 5.88, 13.89], [3.09, 9.19, 14.01], [0.29, 9.19, 14.01], [5.08, 12.43, 14.54], [5.08, 1.71, 14.55], [1.69, 2.31, 14.58], [1.69, 4.73, 14.77], [1.69, 11.01, 14.85], [1.69, 7.01, 14.99], [5.08, 6.64, 15.46], [3.68, 12.05, 15.57], [6.48, 12.05, 15.57], [0.0, 8.12, 16.14], [0.0, 1.86, 16.14], [3.38, 1.86, 16.14], [3.38, 8.12, 16.14], [3.09, 4.18, 16.71], [0.29, 4.18, 16.71], [1.69, 9.59, 16.81], [5.08, 9.23, 17.28], [5.08, 5.22, 17.43], [5.08, 11.51, 17.5], [5.08, 1.42, 17.7], [1.69, 2.02, 17.73], [1.69, 3.8, 17.73], [3.68, 7.05, 18.27], [6.48, 7.05, 18.27], [1.69, 10.36, 18.38], [5.08, 8.07, 18.65], [3.09, 11.38, 18.76], [0.29, 11.38, 18.76], [5.08, 2.12, 19.3], [5.08, 3.91, 19.3], [1.69, 4.5, 19.33], [1.69, 6.92, 19.53], [1.69, 0.7, 19.6], [1.69, 9.2, 19.74], [5.06, 8.85, 20.19], [3.7, 1.72, 20.32], [6.48, 1.74, 20.3], [6.7, 10.37, 20.84], [0.02, 4.01, 20.9], [3.39, 3.95, 21.05], [3.35, 10.37, 20.91], [3.08, 6.24, 21.61], [0.32, 6.29, 21.4], [1.58, 11.84, 21.43], [5.0, 11.4, 22.27], [5.14, 7.22, 22.15], [5.18, 1.24, 22.2], [5.22, 3.66, 22.61], [1.62, 4.09, 22.56], [1.61, 5.85, 22.53], [3.76, 8.97, 22.81], [6.48, 9.13, 22.84], [1.66, 0.08, 23.04], [5.06, 10.01, 23.37], [3.06, 1.21, 23.21], [0.27, 1.02, 23.5], [5.2, 4.3, 24.26], [5.36, 6.1, 24.31], [1.49, 6.62, 24.1], [1.73, 9.0, 23.74], [1.72, 2.78, 24.62], [2.21, 11.2, 23.98], [5.08, 10.47, 25.07], [3.64, 4.03, 25.0], [6.52, 3.96, 25.44], [3.32, 6.29, 25.29], [3.89, 12.42, 24.8], [6.55, 2.62, 46.82], [5.36, 11.25, 46.68], [4.11, 1.2, 45.63], [5.09, 2.63, 45.89], [1.43, 3.39, 45.65], [3.68, 3.73, 46.16], [4.26, 5.32, 44.71], [4.93, 12.11, 45.33], [6.08, 6.18, 45.24], [1.88, 5.34, 44.79], [5.19, 9.02, 44.71], [5.84, 3.42, 44.44], [3.69, 11.55, 44.09], [6.17, 0.12, 44.12], [0.52, 6.18, 44.02], [1.56, 12.44, 43.69], [1.2, 10.31, 43.94], [3.29, 9.28, 43.68], [6.53, 9.3, 43.69], [1.9, 2.39, 43.67], [3.61, 7.05, 43.39], [0.84, 7.83, 43.44], [3.8, 4.55, 42.56], [0.1, 5.26, 42.55], [5.63, 9.97, 42.28], [3.06, 2.9, 42.34], [6.57, 2.96, 42.32], [4.52, 2.0, 42.21], [4.92, 12.22, 42.15], [3.52, 6.23, 41.88], [2.7, 12.42, 41.76], [0.21, 0.6, 41.68], [3.0, 9.26, 41.49], [1.88, 3.02, 41.1], [4.77, 6.84, 40.82], [2.27, 6.18, 40.72], [1.45, 12.47, 40.56], [0.09, 6.04, 40.4], [0.34, 8.3, 40.28], [5.02, 9.17, 40.25], [1.8, 9.23, 40.21], [6.3, 3.71, 40.15], [4.9, 11.42, 40.0], [1.15, 10.85, 39.91], [4.54, 1.47, 39.19], [1.52, 0.9, 39.09], [2.91, 8.62, 38.95], [5.19, 3.1, 38.89], [1.64, 3.16, 38.85], [3.72, 4.03, 38.82], [3.47, 6.29, 38.7], [4.83, 12.35, 38.53], [5.65, 6.14, 38.37], [1.39, 5.49, 38.28], [5.35, 9.31, 38.06], [6.39, 3.06, 37.63], [3.58, 11.74, 37.42], [6.08, 12.4, 37.32], [0.14, 6.1, 37.17], [1.49, 0.03, 37.0], [1.24, 10.28, 36.88], [3.33, 9.41, 36.85], [6.55, 9.35, 36.81], [2.05, 2.37, 36.75], [3.45, 7.15, 36.6], [0.43, 7.72, 36.51], [3.82, 4.6, 35.78], [0.06, 5.17, 35.69], [5.44, 9.96, 35.55], [3.16, 2.98, 35.49], [6.71, 2.92, 35.45], [4.63, 2.04, 35.42], [4.87, 12.29, 35.3], [3.52, 6.22, 35.13], [2.7, 12.43, 34.97], [0.19, 0.58, 34.88], [3.01, 9.26, 34.67], [1.96, 3.01, 34.23], [4.77, 6.84, 34.02], [2.27, 6.18, 33.92], [1.45, 12.47, 33.76], [0.09, 6.04, 33.6], [0.34, 8.3, 33.48], [5.02, 9.17, 33.45], [1.8, 9.23, 33.41], [6.3, 3.71, 33.35], [4.9, 11.42, 33.2], [1.15, 10.85, 33.12], [4.54, 1.47, 32.39], [1.52, 0.9, 32.29], [2.91, 8.62, 32.15], [5.19, 3.1, 32.09], [1.64, 3.16, 32.05], [3.72, 4.03, 32.02], [3.47, 6.29, 31.9], [4.83, 12.35, 31.73], [5.66, 6.14, 31.54], [1.38, 5.47, 31.38], [5.33, 9.34, 31.24], [6.36, 3.01, 30.8], [3.6, 11.74, 30.64], [6.1, 12.45, 30.56], [0.09, 6.08, 30.27], [1.52, 0.05, 30.2], [1.19, 10.3, 30.13], [3.29, 9.4, 30.1], [6.52, 9.35, 29.98], [2.06, 2.32, 29.86], [3.49, 7.13, 29.8], [0.4, 7.73, 29.67], [3.79, 4.55, 28.91], [6.7, 5.17, 28.78], [5.41, 10.02, 28.71], [3.05, 2.99, 28.49], [6.69, 2.95, 28.59], [4.54, 2.02, 28.32], [4.92, 12.34, 28.7], [3.47, 6.19, 28.32], [2.79, 12.12, 28.26], [0.23, 0.56, 28.1], [2.91, 9.16, 28.02], [1.76, 3.17, 27.37], [4.76, 6.76, 27.21], [2.11, 6.23, 27.24], [1.52, 12.36, 27.06], [0.06, 5.98, 26.44], [0.23, 8.24, 26.5], [4.88, 9.01, 26.74], [1.7, 9.15, 26.77], [0.92, 10.75, 26.67], [2.2, 0.84, 25.87], [2.91, 8.66, 25.59]], "relaxed_positions_A": [[0.32, 3.78, 6.94], [6.44, 10.45, 6.94], [3.22, 12.42, 7.25], [0.24, 0.03, 7.22], [1.69, 5.33, 7.3], [5.29, 4.87, 7.7], [5.0, 0.87, 8.15], [5.07, 7.02, 8.33], [5.12, 9.33, 8.28], [1.43, 10.27, 8.14], [1.76, 12.03, 8.08], [3.73, 2.65, 8.89], [6.49, 2.7, 8.76], [1.7, 5.99, 8.88], [5.06, 3.75, 9.06], [3.09, 7.0, 9.31], [0.32, 7.03, 9.29], [5.06, 10.13, 9.83], [5.1, 11.91, 9.8], [1.72, 0.13, 9.77], [1.73, 2.52, 10.04], [1.67, 8.89, 10.0], [1.68, 4.82, 10.24], [5.08, 4.58, 10.61], [3.64, 9.83, 10.83], [6.46, 9.8, 10.87], [0.02, 5.94, 11.41], [0.04, 12.14, 11.36], [3.38, 12.17, 11.37], [3.36, 5.93, 11.42], [3.1, 1.98, 11.97], [0.29, 1.98, 11.95], [1.69, 7.42, 12.06], [5.08, 7.03, 12.53], [5.08, 3.03, 12.67], [5.08, 9.31, 12.75], [5.08, 11.73, 12.94], [1.69, 12.33, 12.97], [1.69, 1.61, 12.97], [3.68, 4.85, 13.51], [6.48, 4.85, 13.51], [1.69, 8.16, 13.63], [5.08, 5.88, 13.89], [3.09, 9.19, 14.01], [0.29, 9.19, 14.01], [5.08, 12.43, 14.54], [5.08, 1.71, 14.55], [1.69, 2.31, 14.58], [1.69, 4.73, 14.77], [1.69, 11.01, 14.85], [1.69, 7.01, 14.99], [5.08, 6.64, 15.46], [3.68, 12.05, 15.57], [6.48, 12.05, 15.57], [0.0, 8.12, 16.14], [0.0, 1.86, 16.14], [3.38, 1.86, 16.14], [3.38, 8.12, 16.14], [3.09, 4.18, 16.71], [0.29, 4.18, 16.71], [1.69, 9.59, 16.81], [5.08, 9.23, 17.28], [5.08, 5.22, 17.43], [5.08, 11.51, 17.5], [5.08, 1.42, 17.7], [1.69, 2.02, 17.73], [1.69, 3.8, 17.73], [3.68, 7.05, 18.27], [6.48, 7.05, 18.27], [1.69, 10.36, 18.38], [5.08, 8.07, 18.65], [3.09, 11.38, 18.76], [0.29, 11.38, 18.76], [5.08, 2.12, 19.3], [5.08, 3.91, 19.3], [1.69, 4.5, 19.33], [1.69, 6.92, 19.53], [1.69, 0.7, 19.6], [1.69, 9.2, 19.74], [5.05, 8.84, 20.2], [3.7, 1.72, 20.32], [6.48, 1.73, 20.3], [6.7, 10.36, 20.83], [0.01, 4.01, 20.87], [3.37, 3.95, 21.05], [3.35, 10.37, 20.9], [3.07, 6.23, 21.67], [0.32, 6.29, 21.42], [1.56, 11.83, 21.44], [4.99, 11.41, 22.28], [5.13, 7.23, 22.13], [5.18, 1.24, 22.19], [5.22, 3.65, 22.6], [1.59, 4.06, 22.56], [1.59, 5.83, 22.57], [3.76, 8.97, 22.81], [6.48, 9.12, 22.84], [1.64, 0.06, 23.05], [5.06, 10.01, 23.37], [3.03, 1.2, 23.19], [0.24, 0.98, 23.53], [5.2, 4.29, 24.25], [5.38, 6.09, 24.28], [1.46, 6.56, 24.15], [1.73, 8.99, 23.72], [1.72, 2.76, 24.62], [2.21, 11.19, 23.99], [5.07, 10.47, 25.07], [3.65, 4.03, 24.99], [6.51, 3.93, 25.43], [3.35, 6.29, 25.27], [3.92, 12.42, 24.76], [6.57, 2.64, 46.79], [5.38, 11.27, 46.64], [4.13, 1.22, 45.59], [5.11, 2.64, 45.85], [1.45, 3.41, 45.61], [3.7, 3.74, 46.12], [4.28, 5.33, 44.67], [4.95, 12.13, 45.3], [6.1, 6.2, 45.2], [1.9, 5.36, 44.75], [5.21, 9.03, 44.67], [5.86, 3.44, 44.4], [3.71, 11.56, 44.05], [6.19, 0.14, 44.08], [0.54, 6.2, 43.98], [1.58, 12.45, 43.66], [1.22, 10.32, 43.9], [3.31, 9.3, 43.64], [6.55, 9.31, 43.66], [1.92, 2.4, 43.63], [3.63, 7.07, 43.35], [0.85, 7.85, 43.4], [3.82, 4.56, 42.53], [0.12, 5.27, 42.51], [5.65, 9.98, 42.24], [3.08, 2.91, 42.3], [6.59, 2.97, 42.29], [4.54, 2.01, 42.18], [4.94, 12.23, 42.11], [3.54, 6.24, 41.85], [2.72, 12.44, 41.72], [0.23, 0.62, 41.64], [3.01, 9.28, 41.45], [1.9, 3.04, 41.06], [4.79, 6.85, 40.78], [2.29, 6.19, 40.68], [1.47, 12.49, 40.53], [0.11, 6.05, 40.36], [0.36, 8.31, 40.24], [5.04, 9.18, 40.21], [1.82, 9.24, 40.17], [6.32, 3.72, 40.11], [4.92, 11.44, 39.96], [1.17, 10.86, 39.88], [4.56, 1.49, 39.15], [1.54, 0.91, 39.06], [2.93, 8.63, 38.91], [5.21, 3.11, 38.85], [1.65, 3.17, 38.81], [3.74, 4.04, 38.78], [3.49, 6.3, 38.66], [4.85, 12.37, 38.49], [5.67, 6.16, 38.34], [1.41, 5.5, 38.24], [5.37, 9.33, 38.03], [6.41, 3.07, 37.59], [3.6, 11.76, 37.38], [6.1, 12.41, 37.29], [0.15, 6.11, 37.13], [1.51, 0.05, 36.96], [1.26, 10.29, 36.84], [3.35, 9.42, 36.81], [6.57, 9.36, 36.77], [2.07, 2.38, 36.71], [3.47, 7.16, 36.56], [0.45, 7.74, 36.47], [3.84, 4.61, 35.74], [0.08, 5.19, 35.66], [5.46, 9.97, 35.51], [3.18, 2.99, 35.45], [6.73, 2.93, 35.41], [4.65, 2.06, 35.38], [4.89, 12.31, 35.26], [3.54, 6.24, 35.09], [2.72, 12.44, 34.93], [0.21, 0.6, 34.84], [3.03, 9.28, 34.63], [1.98, 3.03, 34.19], [4.79, 6.85, 33.98], [2.29, 6.19, 33.89], [1.47, 12.49, 33.73], [0.11, 6.05, 33.56], [0.36, 8.31, 33.44], [5.04, 9.18, 33.41], [1.82, 9.24, 33.37], [6.32, 3.72, 33.31], [4.92, 11.44, 33.16], [1.17, 10.86, 33.08], [4.56, 1.49, 32.35], [1.54, 0.91, 32.26], [2.93, 8.63, 32.11], [5.21, 3.11, 32.05], [1.65, 3.17, 32.01], [3.74, 4.04, 31.98], [3.49, 6.3, 31.86], [4.85, 12.37, 31.69], [5.68, 6.15, 31.52], [1.4, 5.48, 31.36], [5.35, 9.35, 31.22], [6.38, 3.02, 30.76], [3.61, 11.76, 30.62], [6.11, 12.46, 30.51], [0.11, 6.09, 30.24], [1.53, 0.07, 30.16], [1.21, 10.32, 30.11], [3.31, 9.43, 30.06], [6.54, 9.37, 29.97], [2.1, 2.34, 29.85], [3.53, 7.14, 29.77], [0.43, 7.76, 29.67], [3.82, 4.55, 28.87], [6.72, 5.18, 28.77], [5.42, 10.02, 28.69], [3.06, 3.0, 28.46], [6.67, 2.99, 28.54], [4.55, 2.02, 28.29], [4.93, 12.34, 28.65], [3.5, 6.2, 28.29], [2.8, 12.1, 28.26], [0.25, 0.57, 28.06], [2.92, 9.16, 27.99], [1.75, 3.17, 27.34], [4.8, 6.75, 27.17], [2.14, 6.24, 27.22], [1.54, 12.35, 27.04], [0.11, 5.99, 26.34], [0.24, 8.24, 26.46], [4.9, 9.0, 26.72], [1.72, 9.14, 26.74], [0.93, 10.74, 26.66], [2.25, 0.84, 25.87], [2.93, 8.64, 25.56]], "largest_force_eV_per_A": 0.068}, "notes_on_the_results": {"warnings": ["Ca₂GeO₄'s bare levels, and so the dipole, are those of its partly filled plane, and may be far from a real surface's. So may the line-up, where the crystals hardly bond.", "Alone, the slab of Y₂Ge₂O₇ has states deep in its gap, as a face that isn't fully reconstructed does. Its bare levels, the dipole and the work may therefore be far from a real surface's, and so may the line-up where the crystals hardly bond.", "Alone, the slab of Y₂Ge₂O₇ has rearranged, moving an atom of Y by 1.5 Å. Its bare levels are that slab's, and the work is measured against it."]}, "run_times": ["structure search with the learned potential PET-MAD and D3 (244 atoms): 907 s on 16 vCPUs (AMD EPYC).", "r²SCAN+rVV10 potentials and edges of a bulk crystal in our DFT code, 2 runs (28 to 44 atoms): 8 to 14 s each on 16 vCPUs (AMD EPYC).", "HSE06 band edges of a bulk crystal in our DFT code, 2 runs (28 to 44 atoms): 17 to 22 s each on 60 vCPUs (AMD EPYC).", "r²SCAN+rVV10 relaxation of a slab in our DFT code, 3 runs (112 to 244 atoms): 207 to 2,408 s each on 16 vCPUs (Intel Xeon).", "r²SCAN+rVV10 single point of a slab in our DFT code, 3 runs (112 to 244 atoms): 51 to 304 s each on 16 vCPUs (AMD EPYC)."]}